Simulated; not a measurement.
{"reaction": "SiBr2(OCH3)2 + CH3OH → SiBr(OCH3)3 + HBr", "what": "Protolysis in the gas: the CH3O of CH3OH takes the place of Br on Si, and that leaves with its H.", "about": "One reaction of two uncharged molecules in the gas. The first is a precursor for atomic layer or chemical vapour deposition, a fragment of one or the product of its earlier exchanges, and the other a co-reactant, etchant, by-product or radical that it may meet. Such reactions run where doses overlap, and are only analogues of those on a surface. The reaction was listed by rule, so the same pair may react faster in another way, and its molecules may never have been made. Each is taken as a monomer, though some, such as BH3 and many of Al's, dimerise. Formulas show which atoms are joined, and no multiple bonds.", "method": {"program": "PySCF 2.15.1, in Gaussian basis sets with density fitting. Elements beyond Kr have scalar-relativistic core potentials, and lighter ones no relativity.", "search": "The learned potential OrbMol-v2 searched each molecule's shapes, conformers and spins. It sought the path from random guesses with the bonds half made, and by drawing the free molecules together, and followed each saddle down on both sides. Isomers of one complex are taken to interconvert freely.", "structures": "The lowest few forms of each molecule and the lowest path's saddles were relaxed in ωB97X-D3(BJ), in def2-TZVP with def2-SVP on C and H. So were that path's intermediates, and the reactants' complex and the deepest one where the potential binds them by over 34 kJ/mol, in one whole spin. That functional also gave the harmonic vibrations (by finite differences), the dipoles, the Mayer bond orders and the Hirshfeld charges, whose free atoms are spherical, spin-restricted Hartree–Fock ones.", "energies": "Single points on those structures in def2-TZVPD, with no counterpoise correction. ωB97M-V is the main method, and each molecule has the spin that is lowest in it. Open shells are unrestricted, and so is a singlet saddle, pair's complex or molecule with a partly filled d shell, where ωB97X-D3(BJ) finds that lower. Those states were tested for stability only in that functional, from which the others start. The d⁰ molecules of Cr, Ru and Os were tested too, unless a doubt says otherwise, but are taken as open shells only where all four functionals prefer that by 8 kJ/mol or more, since exact exchange favours it. Other singlet molecules are restricted and untested. r²SCAN has no exact exchange, and usually puts barriers too low. Spin–orbit coupling is left out, but for the levels of free O, OH and halogen atoms, which are from separate first-order PBE0 runs in our DFT code.", "CCSD(T)": "On restricted Hartree–Fock orbitals with a frozen core, in def2-TZVPP, plus MP2's change on going to def2-QZVPP. It isn't extrapolated to a complete basis. Transition metals' outer s and p shells, and the d shells of Ga to Br and In to I, are correlated in these valence bases with no counterpoise correction, which overbinds their saddles and complexes (by up to 26 kJ/mol, or 39%, in a few tests in MP2).", "thermal_terms": "Ideal gases at 1 bar, of rigid rotors with unscaled harmonic vibrations, each in one conformer. The entropy of modes under about 100 cm⁻¹ is damped by Grimme's formula. All the methods share these terms.", "rates": "Transition-state theory from the free reactants over each saddle, with Eckart's tunnelling. That is in series with their meeting, as hard spheres 5 Å across, and with the products' parting, by detailed balance with such a meeting (or for a single product, with its falling apart at kT/h). They're forward rates, in the limit of high pressure, with any complex in a steady state. An error of 10 kJ/mol changes one eightfold at 300 °C. The shared entropies' error can be tenfold too, and isn't in the spread."}, "known_errors": ["Against measurements on small molecules, ωB97M-V missed three of our five marks. Its reaction enthalpies are off by 7 kJ/mol on average (8%) in 27 cases with no transition metal, which passed, and by 20 (24%) in 14 with one, which missed. Its 16 rates of abstraction are off threefold on average, which passed. Its 12 other rates are off twentyfold, and their changes between like cases by 106%, which missed. The worst are its only two of transition metals: Ti(NMe2)4 with NH3 is ten million times too slow, for no known reason, and Fe(CO)4 with H2, which changes spin, 20,000 times too fast. Its 20 activation energies are off by 7 kJ/mol (42%), which missed. In that order CCSD(T), which lacks that Ti case, is off by 6%, 16%, elevenfold, eightfold and 21%. Four more cases have no calculated rate. Nearly all the rates are of silanes and germanes, and none is of Mo, W, Ru, Rh or Ir, nor of an exchange between centres, a silylation, an addition to an oxo or a transfer of O.", "In 47 random cases with a rate, most of them small, a separate search from other random starts gave one over ten times higher in 1 (2%), by 300,000 times, and over ten times lower in 2.", "DFT refines only the potential's lowest saddle for a stage, unless that fails. "], "molecules": {"SiBr2(OCH3)2": {"spin": "singlet", "reacting_bonds": ["Si–Br 2.20 Å, order 1.16"], "charges_e": ["Si +0.43"], "dipole_D": 0.03, "symmetry_number": 2}, "CH3OH": {"spin": "singlet", "reacting_bonds": ["H–O 0.96 Å, order 0.98"], "dipole_D": 1.78, "symmetry_number": 1}, "SiBr(OCH3)3": {"spin": "singlet", "reacting_bonds": ["Si–O 1.62 Å, order 1.26"], "charges_e": ["Si +0.50"], "dipole_D": 0.18, "symmetry_number": 3}, "HBr": {"spin": "singlet", "reacting_bonds": ["H–Br 1.42 Å, order 0.99"], "dipole_D": 0.95, "symmetry_number": 1}}, "reaction_enthalpy_at_298_K_kJ_mol": {"ωB97M-V": -30.9, "PW6B95-D3(BJ)": -27.0, "PBE0-D3(BJ)": -21.9, "r²SCAN-D4": -29.4, "CCSD(T)": -32.1, "range": "10.2 kJ/mol, 36% of their mean size", "signs": "agree"}, "of_which_zero_point_kJ_mol": -9.2, "reaction_entropy_at_298_K_J_mol_K": -15.9, "ωB97M-V_reaction_free_energy_at_1_bar_kJ_mol": {"100 °C": -24.5, "200 °C": -22.4, "300 °C": -20.3, "400 °C": -18.2}, "paths": [{"whole_spin": "singlet", "tries": 208, "path": "The lowest found. A lower one may exist.", "stages": [{"saddle_between": "the reactants' complex and the products' complex, by descents on the potential, whose saddle is like this one", "imaginary_mode_cm-1": "106i", "enthalpy_over_the_free_reactants_at_298_K_kJ_mol": {"ωB97M-V": 40.8, "PW6B95-D3(BJ)": 42.2, "PBE0-D3(BJ)": 42.5, "r²SCAN-D4": 37.9, "range": "4.6 kJ/mol, 11% of their mean size", "signs": "agree"}, "of_which_zero_point_kJ_mol": 6.1, "entropy_at_298_K_J_mol_K": -178.3, "parting": ["Si–Br 2.72 Å, order 0.54", "H–O 1.02 Å, order 0.75"], "forming": ["Si–O 1.79 Å, order 0.79", "H–Br 1.99 Å, order 0.26"], "charge_on_the_first_reactants_atoms_e": -0.28, "structure_Å": "C 0.00 0.00 0.00; H 0.62 -0.10 0.90; H -0.83 -0.72 0.06; H 0.60 -0.22 -0.89; O -0.48 1.33 -0.13; Si -1.81 2.04 0.44; Br -3.74 1.02 0.11; Br -1.53 0.60 2.73; O -1.92 3.35 -0.56; C -1.91 3.21 -1.97; H -2.75 2.59 -2.32; H -0.96 2.76 -2.32; H -2.01 4.21 -2.41; C -2.73 4.34 1.90; H -2.39 5.05 1.14; H -2.63 4.76 2.91; H -3.76 4.03 1.70; O -1.85 3.18 1.83; H -1.85 2.56 2.63"}]}], "rates": {"°C": [100, 200, 300, 400], "log10_rate_constant_cm3_per_molecule_and_s": {"ωB97M-V": [-21.5, -20.1, -19.2, -18.5], "PW6B95-D3(BJ)": [-21.7, -20.2, -19.3, -18.6], "PBE0-D3(BJ)": [-21.7, -20.3, -19.3, -18.6], "r²SCAN-D4": [-21.0, -19.8, -18.9, -18.3], "range": [0.7, 0.5, 0.4, 0.3]}, "ωB97M-V_log10_chance_per_collision": [-12.1, -10.8, -9.9, -9.2], "ωB97M-V_limited_at_300_°C_by": "a saddle", "ωB97M-V_tunnelling_factor_at_the_highest_saddle": [1.0, 1.0, 1.0, 1.0]}, "run_times": ["search over shapes, conformers and spins, with the learned potential OrbMol-v2, 4 runs (2 to 17 atoms): 12 to 80 s each on 4 vCPUs (AMD EPYC).", "ωB97X-D3(BJ) relaxations and vibrations, and single points in four functionals, in PySCF, 2 runs (13 to 17 atoms): 767 to 888 s each on 8 vCPUs (AMD EPYC).", "ωB97X-D3(BJ) relaxations and vibrations, and single points in four functionals, in PySCF, 2 runs (2 to 6 atoms): 10 to 31 s each on 4 vCPUs (AMD EPYC).", "search for a reaction's path, with the learned potential OrbMol-v2, 2 runs (19 atoms): 393 to 838 s each on 16 vCPUs (AMD EPYC, Intel Xeon).", "ωB97X-D3(BJ) saddle search and vibrations, and single points in four functionals, in PySCF (19 atoms): 1,567 s on 16 vCPUs (AMD EPYC).", "CCSD(T) in a triple-zeta basis, and MP2 in that and a quadruple-zeta one, in PySCF, 2 runs (13 to 17 atoms): 1,895 to 2,656 s each on 32 vCPUs (AMD EPYC, Intel Xeon).", "CCSD(T) in a triple-zeta basis, and MP2 in that and a quadruple-zeta one, in PySCF, 2 runs (2 to 6 atoms): 6 to 21 s each on 4 vCPUs (AMD EPYC)."]}